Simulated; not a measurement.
{"formula": "NbPtZn", "space_group": "P6_3/mmc", "property": "Bader charges", "method": {"name": "r²SCAN, with Bader's analysis of the density", "program": "our DFT code", "known_error": "In our tests on over 100 crystals, our DFT code's and VASP's mean charges of an element differed by 0.01 e in the median, and by about 0.3 e at most, in perchlorates, where our DFT code's match a calculation with all the electrons."}, "notes": ["A Bader charge is not an oxidation state: in a salt it's usually smaller, and in an alloy it also counts how the atoms share the space.", "Our own script averages the atoms' charges, and gives any maximum of the density on a bond between two like atoms of a non-metal or metalloid to those atoms.", "Electrons between the atoms, as in an electride, count as an atom's unless the density has a maximum there.", "The values leave out spin–orbit coupling."], "caution": "The crystal's structure or ground state is in some doubt; see the notes after the results.", "structure": {"cell": {"a": 4.471, "c": 5.293}, "sites": [["Nb", "2a", 0, 0, 0], ["Pt", "2c", "1/3", "2/3", 0.25], ["Zn", "2d", "1/3", "2/3", 0.75]], "relaxed_in": "r²SCAN", "starting_structure": "a guess, made by putting other elements into another crystal's structure, and relaxing or resizing it with learned potentials"}, "values": {"mean_charges_e": {"Nb": 1.11, "Pt": -1.33, "Zn": 0.22}, "mean_basin_volumes_Å3": {"Nb": 13.7, "Pt": 20.6, "Zn": 11.5}}, "ground_state": {"method": "r²SCAN", "program": "our DFT code", "energy_above_hull_meV_per_atom": 0, "magnetic_order": "none"}, "notes_on_the_results": {"notes": ["The remaining notes are on the crystal's structure and ground state.", "Learned potentials relaxed some other structures of this formula and put them higher, and DFT didn't calculate them, so one may still be lower."]}, "run_times": {"this_property": ["Our DFT code, r²SCAN single point with Bader charges (6 atoms, 1,210 k-points): 18 s on 4 vCPUs (AMD EPYC)."]}}